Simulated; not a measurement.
{"formula": "Li4PoO4", "space_group": "Cmcm", "property": "band gap", "method": {"name": "HSE06, without phonons or spin–orbit coupling, but for the values that name the coupling", "program": "dft", "known_error": "We have no test against measurement on compounds of Po or At, and in our tests on 56 of Tl, Pb or Bi, HSE06 without spin–orbit coupling missed the measured gap by 0.5 eV on average, and was usually too wide."}, "notes": ["HSE06's band edges were sought on its k-mesh, at points where the ground state's bands lie at or near their edges, and where its own levels pointed to a narrower gap. So a place that symmetry doesn't fix is usually taken from those bands, and is only rough.", "The change that spin–orbit coupling makes to the gap is from HSE06 made self-consistent with it.", "In our tests on 16 gaps under 4 eV, HSE06 with the coupling was 0.2 eV narrower than measured on average, and it can be 1 eV narrower in an ionic crystal.", "Coordinates of k are in the reciprocal axes of the conventional cell.", "The remaining notes are on the crystal's structure and ground state.", "Nearly all the compounds of Po from which the hull is built are copies of like elements' compounds, so a missing competing phase is likelier than usual."], "structure": {"cell": {"a": 8.881, "b": 7.205, "c": 6.308}, "sites": [["Li", "8e", 0.1471, 0, 0], ["Li", "8g", 0.1536, 0.2612, 0.25], ["Po", "4c", 0, 0.618, 0.25], ["O", "8f", 0, 0.2112, 0.008], ["O", "8g", 0.2364, 0.5315, 0.25]], "relaxed_in": "r²SCAN", "starting_structure": "a guess, made by putting other elements into another crystal's structure, with its cell estimated from like compounds, by learned potentials and a fit to DFT's volumes"}, "values": {"band_gap_eV": 3.08, "gap_type": "indirect", "valence_top_at": "Γ", "conduction_bottom_at": "near k = (0, 0, 0.16)", "least_direct_gap_eV": 3.13, "least_direct_gap_at": "near k = (0, 0, 0.13)", "band_gap_with_spin_orbit_eV": 2.79, "least_direct_gap_with_spin_orbit_eV": 2.84}, "ground_state": {"method": "r²SCAN", "program": "dft", "energy_above_hull_meV_per_atom": 23, "band_gap_eV": 2.44, "band_gap_with_spin_orbit_eV": 2.15, "magnetic_order": "none"}, "notes_on_the_results": {"notes": ["At their nearest, the two edges' k-points lie 0.15 Å⁻¹ apart."]}, "run_times": {"this_property": ["HSE06 single point with band energies, 2 runs (18 atoms): 25 s (3×3×3 k-mesh, bands at 2 k-points) and 36 s (48 k-points, bands at 7 k-points) on 16 vCPUs (Intel Xeon).", "HSE06+SOC single point with band energies (18 atoms, 3×3×3 k-mesh, bands at 2 k-points): 2.8 min on 16 vCPUs (AMD EPYC).", "Together these used 61 vCPU-minutes."]}}